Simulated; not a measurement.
{"property": "nucleation of a metal on a surface: a small cluster, flat against heaped", "metal": "Bi", "atoms": 5, "substrate": "bare InP(110)", "series": ["Bi clusters on bare InP(110), by the number of atoms", "Clusters of 5 atoms on bare InP(110), by the metal", "Clusters of 5 Bi atoms, by the substrate"], "slab": "The slab was cut from the bulk crystal, with 5 atomic layers and a bare, relaxed back. The lowest 2 are held. Its cell has 60 atoms.", "method": "Plane-wave PAW DFT, with a dipole correction, a 2×2 k-mesh shifted off Γ and 0.03 eV of Gaussian smearing, from which the energies are extrapolated to none. r²SCAN+rVV10 (cutoff 450 eV) chose the structures. PBEsol (420 eV) and rev-vdW-DF2 (420 eV) relaxed those again wherever they give a value, with no wider search. All are on r²SCAN+rVV10's lattice. In the DFT code each final energy had a search for lower electronic states with collinear spins, which doesn't try every magnetic order. There is no spin–orbit, zero-point or thermal term, and no vibrations were calculated. The free atom is in each method's lowest state, which needn't be the real atom's.", "search": "The learned potentials PET-MAD-S v1.6.0 and PET-OMat-S v1.0.0 (with D3) and a third one relaxed 470 random, grown and altered starts, and any that split or came within 4.3 Å of its periodic image was dropped. r²SCAN+rVV10 at 450 eV on a 1×1 k-mesh shifted off Γ began to relax 23 of their low structures, and went on with 7, of which 2 had the full settings. A potential also chose some of the relaxations' steps, but every structure here ends on DFT's own forces (at most 0.06 eV/Å, or 0.08 in the other relaxed methods).", "definitions": "A cluster is heaped if an atom sits on top of others, or stands over 1.2 Å above one and clearly further from the slab, so an upright one counts. Any other is called flat, and can be tilted, puckered or even three-dimensional. Either may be a saddle. One under which a bond of the slab has parted counts apart, as reacted. Reactions, alloying and defects weren't searched for. But for their difference, the energies are of the lower of flat and heaped, and a positive binding is a gain.", "known_errors": "This method missed our own marks against measurements. In r²SCAN+rVV10, dimers' binding on metals had a median error of 47% (0.09 eV; always guessing the measured median gives 34%), too strong in 6 of 14, with the right sign in 10 of 11 changes over 0.1 eV. Lone atoms' binding, nearly all on metals, had a median error of 26% (0.53 eV; always guessing the measured median gives 15%), too strong in 21 of 26, with the right sign in 48 of 62 changes over 0.1 eV. Whether the flat cluster of six is the lower gave the observed wetting in 50 of 59 pairs, and wrongly said 'wets' in 9 and 'does not wet' in 0, while guessing that metals alone are wetted gets 50. No nitride, silica or passivated face was among these. A search of twice the effort from another seed, on 25 random pairs of this sort, ended over 0.1 eV lower for 8 of 129 structures and as much higher for 1 (by at most 1.2 eV, or 11% of that one's binding against free atoms). It found 6 forms that the first hadn't, and missed 3. With a denser mesh (and a metal one layer thicker) or a wider sheet, the binding per atom of 12 clusters of four against free atoms moved by at most 0.09 eV (2%). Heaped less flat moved by at most 0.11 eV (10% of its mean size), but for one case whose new search missed the lowest heap, by 2.0 eV.", "doubts": ["Some of these results are doubtful; see the notes after them."], "energies_eV": {"heaped less flat, for the whole cluster (positive if flat is lower)": {"r²SCAN+rVV10": 0.01, "PBEsol": 0.01, "rev-vdW-DF2": 0.08}, "binding per atom, against lone adatoms": {"r²SCAN+rVV10": 0.67, "PBEsol": 0.69, "rev-vdW-DF2": 0.66}, "binding of the last atom, against a lone adatom": {"r²SCAN+rVV10": 0.41, "PBEsol": 0.39, "rev-vdW-DF2": 0.39}, "binding per atom, against free atoms": {"r²SCAN+rVV10": 2.53, "PBEsol": 2.83, "rev-vdW-DF2": 2.77}, "binding against two clusters, of 3 and 2 atoms": {"r²SCAN+rVV10": 1.39, "PBEsol": 1.31, "rev-vdW-DF2": 1.48}}, "agreement_on_the_sign": {"heaped less flat, for the whole cluster (positive if flat is lower)": "too close to tell, as a value is within 0.05 eV of zero", "binding per atom, against lone adatoms": "all 3 methods agree"}, "structures_in_r²SCAN+rVV10": {"surface_cell_ang": [[12.49, 0.0], [0.0, 11.77]], "flat": {"shape": "three-dimensional", "raised_atoms": 0, "distances_between_neighbours_ang": [3.06, 3.08, 3.2, 3.43], "each_atom's_nearest_in_the_slab_ang": ["P 2.62", "In 2.89", "P 2.68", "P 2.67", "P 2.74, In 3.09"], "heights_over_the_clean_slab's_highest_atom_but_H_ang": [2.09, 2.32, 1.64, 1.64, 1.67], "largest_move_of_a_slab_atom_but_H_ang": 0.85, "bader_charge_e": 0.54, "atoms'_Hirshfeld_moments_muB": [0.3, 0.0, 0.5, 0.0, 0.1], "moment_of_the_cell_muB": 1.0, "highest_filled_and_lowest_empty_level_on_the_mesh_from_the_vacuum_eV": [-4.49, -3.76], "binding_within_the_cluster_lifted_off_and_frozen_eV": 5.28, "binding_of_that_frozen_cluster_to_the_slab_eV": 7.36, "distance_to_its_periodic_image_ang": 6.3, "atoms_from_its_middle_ang": ["Bi 1.40 2.08 0.22", "Bi 0.12 -0.84 0.45", "Bi -2.92 -2.28 -0.23", "Bi -1.32 3.41 -0.23", "Bi 2.71 -2.36 -0.20"], "nearest_slab_atoms_ang": ["P 1.95 1.45 -2.27", "P -2.17 1.69 -2.10", "P -2.36 -4.16 -2.05", "P 1.82 -4.24 -1.98", "In -0.20 0.07 -2.28", "In -4.26 -0.07 -1.91", "In 3.98 -0.19 -2.00", "In -0.36 5.85 -1.88"]}, "heaped": {"shape": "three-dimensional", "raised_atoms": 1, "distances_between_neighbours_ang": [3.0, 3.01, 3.02, 3.06, 3.48], "each_atom's_nearest_in_the_slab_ang": ["In 4.01", "P 2.77, In 3.01", "In 2.91", "P 2.59", "P 2.69, In 3.05"], "heights_over_the_clean_slab's_highest_atom_but_H_ang": [3.45, 1.63, 2.31, 1.73, 1.59], "largest_move_of_a_slab_atom_but_H_ang": 0.85, "bader_charge_e": 0.41, "atoms'_Hirshfeld_moments_muB": [0.7, 0.1, 0.0, 0.0, 0.0], "moment_of_the_cell_muB": 1.0, "highest_filled_and_lowest_empty_level_on_the_mesh_from_the_vacuum_eV": [-4.89, -3.96], "binding_within_the_cluster_lifted_off_and_frozen_eV": 6.85, "binding_of_that_frozen_cluster_to_the_slab_eV": 5.79, "distance_to_its_periodic_image_ang": 6.3, "atoms_from_its_middle_ang": ["Bi 0.25 -0.15 1.31", "Bi -0.41 -3.03 -0.51", "Bi 2.32 -1.99 0.16", "Bi 0.43 2.32 -0.41", "Bi -2.59 2.85 -0.55"], "nearest_slab_atoms_ang": ["P 0.68 0.90 -2.56", "P -3.23 0.94 -2.34", "P 0.30 -5.00 -2.33", "In 2.85 -0.49 -2.28", "In -1.24 -0.79 -2.35", "In -1.87 5.19 -2.38"]}}, "lone_adatom": {"binding_against_the_free_atom_eV": {"r²SCAN+rVV10": 1.86, "PBEsol": 2.14, "rev-vdW-DF2": 2.11}, "in_r²SCAN+rVV10": {"each_atom's_nearest_in_the_slab_ang": ["P 2.71"], "heights_over_the_clean_slab's_highest_atom_but_H_ang": [1.1], "largest_move_of_a_slab_atom_but_H_ang": 0.4, "bader_charge_e": 0.12, "atoms'_Hirshfeld_moments_muB": [0.6], "moment_of_the_cell_muB": 1.0, "highest_filled_and_lowest_empty_level_on_the_mesh_from_the_vacuum_eV": [-5.15, -4.25]}}, "free_atom's_unpaired_electrons": {"r²SCAN+rVV10": 3.0, "PBEsol": 3.0, "rev-vdW-DF2": 3.0, "HSE06+D3(BJ)": 3.0}, "clean_slab_in_r²SCAN+rVV10": {"band_edges_from_the_vacuum_on_a_2x2_mesh_through_Gamma_eV": [-5.41, -4.07]}, "other_runs": "Those of the lone adatom, the clean slab and the other references are in this pair's record of two atoms, and each smaller cluster's in its own.", "notes_on_the_results": {"doubts": ["Under the flat cluster, a slab atom over 4.5 Å away moved by 0.4 Å, so its energy may include a change of the surface itself."]}, "run_times": ["relaxations with a learned potential, and not DFT, 5 runs (65 atoms): 1 to 15 s each on one shared H100.", "search for a cluster's structures on the learned potential PET-MAD-S v1.6.0 (65 atoms): 408 s on 8 vCPUs (AMD EPYC).", "search for a cluster's structures on the learned potential PET-OMat-S v1.0.0 (65 atoms): 234 s on 8 vCPUs (AMD EPYC).", "r²SCAN+rVV10 points of a first look at a cluster, in the DFT code, 16 runs (65 atoms): 10 to 23 s each on one H100.", "r²SCAN+rVV10 points of a first look at a cluster (first steps chosen on PET-MAD-S v1.6.0, corrected to them), in the DFT code, 4 runs (65 atoms): 18 to 37 s each on one H100.", "r²SCAN+rVV10 points of a first look at a cluster (first steps chosen on PET-OMat-S v1.0.0, corrected to them), in the DFT code, 3 runs (65 atoms): 17 to 19 s each on one H100.", "r²SCAN+rVV10 points that relax a cluster, in the DFT code, 5 runs (65 atoms): 9 to 14 s each on one H100.", "r²SCAN+rVV10 points that relax a cluster (first steps chosen on PET-OMat-S v1.0.0, corrected to them), in the DFT code, 2 runs (65 atoms): 19 to 22 s each on one H100.", "r²SCAN+rVV10 points that relax a cluster, with the search for lower states, in the DFT code, 2 runs (65 atoms): 16 to 18 s each on one H100.", "PBEsol points that relax a cluster, with the search for lower states, in the DFT code, 2 runs (65 atoms): 15 to 18 s each on one H100.", "rev-vdW-DF2 points that relax a cluster, with the search for lower states, in the DFT code, 2 runs (65 atoms): 16 to 17 s each on one H100.", "r²SCAN+rVV10 single points of a cluster lifted off its slab, with the search for lower states, in the DFT code, 2 runs (5 atoms): 11 to 20 s each on one H100."]}